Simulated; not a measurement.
{"property": "how strain changes a point defect's energies", "host": "wurtzite GaN", "formula": "GaN", "defect": "F on a site of N paired with F on a site of N", "symbol": "F_N–F_N", "method": "Plane-wave PAW DFT, in a supercell of 156 sites with one k-point away from Γ, Gaussian smearing of 0.01 eV and no symmetry, at 0 K and without vibrations, dispersion or spin–orbit coupling. Each charge starts from its own lowest site, structure and spin, which a search of many sites, rebonded shapes and random moves had found in r²SCAN and HSE06, without strain and with an older build. HSE06 relaxed the atoms to 0.005 eV/Å without strain, and to 0.01 at each strain of the series. DD-r²SCAN and r²SCAN each moved the atoms again, without strain. Each method has its own lattice and elastic constants, and its cutoff's middle is 510 eV in HSE06, 570 eV in DD-r²SCAN and 570 eV in r²SCAN. DD-r²SCAN is a dielectric-dependent global hybrid on r²SCAN, whose 18.4% of exact exchange is the inverse of r²SCAN's optical permittivity. G₀W₀ gives only the slope of the host's gap, on r²SCAN's orbitals and lattice and among 6×6×2 k-points, and warned that its gap or screening isn't converged. Each relaxed cell was searched for lower electronic states. A strained one starts from the unstrained structure and magnetic order, so another form may come lower under strain. Dipoles come from the stress less the perfect supercell's, averaged over the defect's own symmetry. Charged formation energies have Kumagai and Oba's correction, with r²SCAN's static permittivity and its slope in the strain. Their dipoles take the band edge's own slope, in place of the program's estimated offset.", "known_error": "Against measurements, and as a share of their mean size, HSE06 missed the volumes of 12 dopants in Si, Ge, GaAs and diamond by 20% on average, the pressure shifts of 16 levels in Si, Ge, GaAs and InP by 19%, and the traceless dipoles of 6 defects in Si and diamond by 26%, with every clear sign right. Most of those levels' shifts are largely the band's own. No other host was checked, and so no oxide or nitride.", "definitions": "Strain and stress are positive in tension. The conventional cell's a lies along x and its b in the plane of x and y, and tensors are listed as xx, yy, zz, yz, xz and xy. The elastic dipole is minus the formation energy's slope in the strain, with the atoms' chemical potentials fixed. The relaxation volume is that energy's slope in the pressure, where 1 Å³ is 6.24 meV/GPa. It's the crystal's change of volume at a fixed number of sites. An atom's listed neighbours are only its nearest, and may leave out bonds that are over about a tenth longer. A charged defect's values depend on where its electrons go, and have the Fermi level tied to the valence band's top unless they name the conduction band. Where a strain splits either edge, dipoles and slopes take its mean, while the series takes the highest valence state and the lowest conduction one. Under biaxial strain the crystal is a film on the named plane with a free face, and under uniaxial stress a bar along the named direction with free sides, both by linear elasticity. Slopes are for the printed orientation under each equivalent plane or direction. The series takes at each sign the one that lowers the energy most, as if the defect could turn. Each charge is oriented and turned by itself, so the difference of two charges' printed slopes needn't be a level's. The values hold only for the printed form and its copies under the host's symmetry. Any form on an unlike site or along an unlike bond (basal instead of along c, or the reverse) wasn't strained, though it can lie close in energy and have slopes of the other sign.", "notes": ["At the charge +4: In the search this pair lay above its separated parts at every Fermi level, so it isn't bound, and would last only while they can't move."], "host_crystal": {"space_group": "P6_3mc", "a_b_c_Å": {"HSE06": [3.185, 3.185, 5.178], "DD-r²SCAN": [3.171, 3.171, 5.157], "r²SCAN": [3.184, 3.184, 5.184]}, "volume_per_atom_Å3": {"HSE06": 11.37, "DD-r²SCAN": 11.23, "r²SCAN": 11.38}, "bulk_modulus_GPa": {"HSE06": 199, "DD-r²SCAN": 209, "r²SCAN": 196}, "elastic_constants_in_HSE06_GPa": {"C11": 368, "C12": 134, "C13": 96, "C33": 402, "C44": 101, "C66": 117}, "band_gap_eV": {"HSE06": 3.22, "DD-r²SCAN": 3.81, "r²SCAN": 2.37}, "gap_under_pressure_meV_per_GPa": {"HSE06": 38.6, "DD-r²SCAN": 37.6, "r²SCAN": 35.7, "G₀W₀": 46.2}, "dipole_to_add_per_unit_charge_for_the_conduction_band_in_HSE06_eV": [5.9, 5.9, 11.2, 0.0, 0.0, 0.0]}, "states": [{"charge": 4, "net_spin_μB": 0, "structure_in_HSE06": {"point_group_within_0.1_Å": "m", "in_words": "One F has 1 Ga at 1.99 Å and 2 Ga at 2.24 Å, and lies 0.16 Å from a site of N, which in the perfect crystal has 4 neighbours at a mean 1.95 Å. One F has 1 Ga at 2.05 Å and 3 Ga at 2.21 to 2.33 Å, and lies on a site of N, which in the perfect crystal has 4 neighbours at a mean 1.95 Å. The host's other largest moves are Ga by 0.41 Å, Ga by 0.32 Å and Ga by 0.31 Å.", "nearest_atoms_Å": ["F -0.73 0.42 -1.17", "F 0.73 -0.42 1.17", "Ga 0.97 -0.56 -0.86", "Ga -1.04 0.60 2.01", "Ga -0.81 2.59 -0.58", "Ga -2.64 -0.59 -0.58", "Ga 2.63 0.62 2.03", "Ga 0.78 -2.58 2.03", "Ga -0.82 0.47 -3.65"]}, "Bader_charges_and_volumes_in_HSE06": "F -0.83 e and 12.8 Å³; F -0.83 e and 12.8 Å³; the perfect host's Ga +1.69 e and 9.1 Å³; the perfect host's N -1.69 e and 13.7 Å³", "elastic_dipole_eV": {"HSE06": [24.5, 25.3, 11.0, 0.1, -0.2, 0.7], "DD-r²SCAN": [24.5, 25.3, 10.5, 0.1, -0.1, 0.7], "r²SCAN": [25.0, 25.8, 10.8, 0.1, -0.1, 0.7]}, "relaxation_volume_Å3": {"HSE06": 16.3, "DD-r²SCAN": 15.4, "r²SCAN": 16.7}, "relaxation_volume_with_the_Fermi_level_at_the_conduction_band_Å3": {"HSE06": 41.0, "DD-r²SCAN": 39.5, "r²SCAN": 39.6}, "slopes_of_the_formation_energy": {"meV_per_%_of_biaxial_strain": {"(0 0 1)": {"HSE06": -445, "DD-r²SCAN": -447, "r²SCAN": -457}}, "meV_per_%_of_strain_under_uniaxial_stress": {"[1 0 0], [0 1 0]": {"HSE06": -146, "DD-r²SCAN": -145, "r²SCAN": -149}, "[1 1 0]": {"HSE06": -162, "DD-r²SCAN": -162, "r²SCAN": -165}}}}, {"charge": 2, "net_spin_μB": 0, "structure_in_HSE06": {"point_group_within_0.1_Å": "1", "in_words": "One F has 3 Ga at 2.05 to 2.16 Å, and lies 0.27 Å from a site of N, which in the perfect crystal has 4 neighbours at a mean 1.95 Å. One F lies between the sites, with 3 Ga at 2.03 to 2.10 Å. A site of N, which in the perfect crystal has 4 neighbours at a mean 1.95 Å, is empty, with 1 Ga at 1.65 Å, 1 Ga at 1.98 Å and 2 Ga at 2.18 to 2.22 Å from its middle. The host's other largest moves are Ga by 0.74 Å.", "nearest_atoms_Å": ["F 1.07 1.66 0.10", "F -0.52 -0.30 -0.26", "Ga 0.89 -1.15 0.93", "Ga -0.46 -3.22 0.86", "Ga 2.81 2.43 0.85", "Ga -0.55 -1.31 -2.07", "Ga -2.31 -0.28 0.85", "Ga -0.75 2.45 0.85", "Ga 1.04 1.41 -2.05"]}, "Bader_charges_and_volumes_in_HSE06": "F -0.82 e and 12.5 Å³; F -0.85 e and 11.1 Å³", "elastic_dipole_eV": {"HSE06": [13.7, 20.3, 9.0, -3.7, -1.0, -5.3], "DD-r²SCAN": [13.4, 20.4, 8.2, -3.8, -1.1, -5.5], "r²SCAN": [13.8, 20.2, 8.6, -3.5, -1.0, -5.2]}, "relaxation_volume_Å3": {"HSE06": 11.5, "DD-r²SCAN": 10.7, "r²SCAN": 11.6}, "relaxation_volume_with_the_Fermi_level_at_the_conduction_band_Å3": {"HSE06": 23.9, "DD-r²SCAN": 22.8, "r²SCAN": 23.0}, "slopes_of_the_formation_energy": {"meV_per_%_of_biaxial_strain": {"(0 0 1)": {"HSE06": -297, "DD-r²SCAN": -298, "r²SCAN": -300}}, "meV_per_%_of_strain_under_uniaxial_stress": {"[1 0 0]": {"HSE06": -58, "DD-r²SCAN": -53, "r²SCAN": -58}, "[1 1 0]": {"HSE06": -62, "DD-r²SCAN": -61, "r²SCAN": -62}, "[0 1 0]": {"HSE06": -184, "DD-r²SCAN": -187, "r²SCAN": -183}}}}, {"charge": 0, "net_spin_μB": 0, "structure_in_HSE06": {"point_group_within_0.1_Å": "1", "in_words": "One F lies between the sites, with 2 Ga at 1.92 to 1.93 Å. One F lies between the sites, with 2 Ga at 1.90 to 2.05 Å. One Ga has 1 F at 1.90 Å, 2 N at 1.95 Å and 1 Ga at 2.47 Å, and lies 0.72 Å from a site of Ga, which in the perfect crystal has 4 neighbours at a mean 1.95 Å. A site of N, which in the perfect crystal has 4 neighbours at a mean 1.95 Å, is empty, with 2 Ga at 1.78 to 1.81 Å, 1 Ga at 2.02 Å and 1 Ga at 2.67 Å from its middle. A site of N, which in the perfect crystal has 4 neighbours at a mean 1.95 Å, is empty, with 1 Ga at 1.76 Å, 1 Ga at 1.98 Å and 2 Ga at 2.22 to 2.27 Å from its middle. The host's other largest moves are Ga by 0.32 Å.", "nearest_atoms_Å": ["F 1.38 -1.01 -0.63", "Ga -0.93 -0.71 0.74", "F -0.03 0.85 0.13", "Ga -2.47 2.71 0.36", "Ga -1.08 1.90 -1.93", "Ga 0.62 -0.90 -2.39", "Ga 2.41 0.11 0.55", "N -2.66 -1.00 -0.11", "N -1.03 -0.09 2.58", "Ga 0.42 -2.78 0.62", "Ga 0.66 2.75 0.52"]}, "Bader_charges_and_volumes_in_HSE06": "F -0.84 e and 10.2 Å³; F -0.85 e and 11.2 Å³; Ga +1.10 e and 12.0 Å³", "elastic_dipole_eV": {"HSE06": [13.5, 12.7, 9.2, -7.1, 1.4, 5.2], "DD-r²SCAN": [13.5, 12.4, 8.6, -7.5, 1.4, 5.5], "r²SCAN": [12.8, 12.2, 8.3, -7.0, 1.3, 5.2]}, "relaxation_volume_Å3": {"HSE06": 9.5, "DD-r²SCAN": 8.8, "r²SCAN": 9.1}, "slopes_of_the_formation_energy": {"meV_per_%_of_biaxial_strain": {"(0 0 1)": {"HSE06": -217, "DD-r²SCAN": -217, "r²SCAN": -211}}, "meV_per_%_of_strain_under_uniaxial_stress": {"[1 0 0]": {"HSE06": -79, "DD-r²SCAN": -80, "r²SCAN": -75}, "[1 1 0]": {"HSE06": -131, "DD-r²SCAN": -132, "r²SCAN": -129}, "[0 1 0]": {"HSE06": -11, "DD-r²SCAN": -7, "r²SCAN": -10}}}}], "levels": [{"transition": "(+4/+2)", "notes": ["These charges' lowest forms are different centres, on unlike sites, along unlike axes or with their parts exchanged. So this level and its shifts hold only if the defect can move from one to the other."], "above_the_valence_band_eV": {"HSE06": 1.33, "DD-r²SCAN": 1.53, "r²SCAN": 0.75}, "growth_of_its_distance_from_the_valence_band_meV_per_GPa": {"HSE06": -15, "DD-r²SCAN": -14, "r²SCAN": -16}, "growth_of_its_distance_from_the_conduction_band_meV_per_GPa": {"HSE06": 53, "DD-r²SCAN": 52, "r²SCAN": 52}}, {"transition": "(+2/0)", "above_the_valence_band_eV": {"HSE06": 2.59, "DD-r²SCAN": 2.8, "r²SCAN": 1.98}, "growth_of_its_distance_from_the_valence_band_meV_per_GPa": {"HSE06": -6, "DD-r²SCAN": -6, "r²SCAN": -8}, "growth_of_its_distance_from_the_conduction_band_meV_per_GPa": {"HSE06": 45, "DD-r²SCAN": 44, "r²SCAN": 43}}], "agreement_of_the_methods": "Each of the defect's volumes and slopes has 3 methods. Of the 20 that aren't close to zero, they agree on every sign, and their range is a median 4% of the largest size. They agree on the order of the charges' volumes.", "series_in_HSE06": {"hydrostatic_pressure": {"volume_change_%": [-1.5, 0.0, 1.5], "pressure_GPa": [3.09, 0.0, -2.88], "band_gap_eV": [3.341, 3.225, 3.11], "charge_+4": {"change_in_formation_energy_meV": [303, 0, -303], "the_same_at_the_conduction_band_meV": [767, 0, -763], "mean_distance_from_F_to_its_1_nearest_Ga_Å": [1.985, 1.987, 1.988], "mean_distance_from_F_to_its_2_nearest_Ga_Å": [2.12, 2.13, 2.14]}, "charge_+2": {"change_in_formation_energy_meV": [212, 0, -218], "the_same_at_the_conduction_band_meV": [444, 0, -448], "mean_distance_from_F_to_its_3_nearest_Ga_Å": [2.08, 2.091, 2.103]}, "charge_0": {"change_in_formation_energy_meV": [172, 0, -181], "mean_distance_from_F_to_its_2_nearest_Ga_Å": [1.948, 1.951, 1.956]}, "(+4/+2)_between_different_centres_above_the_valence_band_eV": [1.286, 1.331, 1.374], "(+2/0)_above_the_valence_band_eV": [2.565, 2.585, 2.604]}, "biaxial_strain_on_(0 0 1)": {"strain_%": [-2.0, -1.0, 0.0, 1.0, 2.0], "stress_GPa": [-9.77, -4.71, 0.0, 4.37, 8.4], "volume_change_per_unit_strain": 1.52, "band_gap_eV": [3.321, 3.282, 3.225, 3.094, 2.944], "rise_of_the_valence_top_beyond_its_mean_slope_meV": [15, 4, 0, 62, 137], "charge_+4": {"change_in_formation_energy_meV": [899, 450, 0, -215, -404], "the_same_at_the_conduction_band_meV": [1283, 678, 0, -739, -1528], "mean_distance_from_F_to_its_1_nearest_Ga_Å": [1.97, 1.979, 1.987, 1.992, 1.992], "mean_distance_from_F_to_its_2_nearest_Ga_Å": [2.118, 2.125, 2.13, 2.132, 2.132]}, "charge_+2": {"change_in_formation_energy_meV": [540, 286, 0, -189, -379], "the_same_at_the_conduction_band_meV": [732, 400, 0, -451, -941], "mean_distance_from_F_to_its_3_nearest_Ga_Å": [2.085, 2.086, 2.091, 2.099, 2.108]}, "charge_0": {"change_in_formation_energy_meV": [384, 205, 0, -228, -477], "mean_distance_from_F_to_its_2_nearest_Ga_Å": [1.932, 1.94, 1.951, 1.962, 1.976]}, "(+4/+2)_between_different_centres_above_the_valence_band_eV": [1.152, 1.25, 1.331, 1.344, 1.344], "(+2/0)_above_the_valence_band_eV": [2.508, 2.545, 2.585, 2.566, 2.536]}, "uniaxial_stress_along_[1 0 0]_unless_another_is_named": {"strain_%": [-1.0, 0.0, 1.0], "stress_GPa": [-3.15, 0.0, 3.02], "volume_change_per_unit_strain": 0.52, "band_gap_eV": [3.206, 3.225, 3.166], "rise_of_the_valence_top_beyond_its_mean_slope_meV": [39, 0, 36], "charge_+4": {"direction": ["[1 0 0]", null, "[1 1 0]"], "change_in_formation_energy_meV": [296, 0, -29], "the_same_at_the_conduction_band_meV": [220, 0, -265], "mean_distance_from_F_to_its_1_nearest_Ga_Å": [1.984, 1.987, 1.985], "mean_distance_from_F_to_its_2_nearest_Ga_Å": [2.125, 2.13, 2.123]}, "charge_+2": {"direction": ["[1 0 0]", null, "[0 1 0]"], "change_in_formation_energy_meV": [128, 0, -120], "the_same_at_the_conduction_band_meV": [90, 0, -237], "mean_distance_from_F_to_its_3_nearest_Ga_Å": [2.084, 2.091, 2.091]}, "charge_0": {"direction": ["[0 1 0]", null, "[1 1 0]"], "change_in_formation_energy_meV": [8, 0, -136], "mean_distance_from_F_to_its_2_nearest_Ga_Å": [1.947, 1.951, 1.962]}, "(+4/+2)_between_different_centres_above_the_valence_band_eV": [1.248, 1.331, 1.286], "(+2/0)_above_the_valence_band_eV": [2.525, 2.585, 2.577]}}, "run_times": ["HSE06 relaxation and search for lower states of the perfect supercell, in the DFT code (156 atoms): 30 s on one H200.", "HSE06 relaxation and search for lower states, in the DFT code, 3 runs (156 atoms): 32 to 44 s each on one H200.", "HSE06 relaxations and searches for lower states under strain of the perfect supercell, in the DFT code, 4 runs (156 atoms): 46 to 88 s each on one H200.", "HSE06 relaxations and searches for lower states under strain of the perfect supercell, in the DFT code (156 atoms): 52 s on one H100.", "HSE06 relaxations and searches for lower states under strain, in the DFT code, 3 runs (156 atoms): 183 to 193 s each on one H200.", "DD-r²SCAN relaxation and search for lower states of the perfect supercell, in the DFT code (156 atoms): 40 s on one H200.", "DD-r²SCAN relaxation and search for lower states, in the DFT code (156 atoms): 46 s on one H100.", "DD-r²SCAN relaxation and search for lower states, in the DFT code, 2 runs (156 atoms): 37 s each on one H200.", "r²SCAN relaxation and search for lower states of the perfect supercell, in the DFT code (156 atoms): 181 s on 8 vCPUs (AMD EPYC).", "r²SCAN relaxation and search for lower states, in the DFT code, 3 runs (156 atoms): 117 to 163 s each on 8 vCPUs (AMD EPYC)."]}